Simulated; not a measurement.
{"formula": "Sc2ZrRu3", "space_group": "P-3m1", "property": "orbital make-up of the electronic states", "method": {"name": "r²SCAN, with Löwdin's projections of the states", "program": "our DFT code", "known_error": "In our tests on 61 crystals, our DFT code and VASP agreed within 0.05 eV on a centre and 1 point on a share nine times in ten, but another choice of orbitals often changes a share by 10 to 60% of itself, and typically moves a centre by 0.1 eV, or by 0.3 for an early metal's d and 0.7 for a metal's p."}, "notes": ["Our DFT code projects the states on free atoms' orbitals, made orthogonal by Löwdin's method, and our own script averages over energy, so counts and shares are approximate.", "A shell's centre is the mean energy of the middle 80% of its filled states, over all its element's atoms, and its marks are the means around their 10% and 90% points. Its count includes its share of the bonds, so a formally empty shell has one too.", "Energies are from the Fermi level, and states are counted down to −12 eV, or −17 for Sc 3d and Zr 4d. A shell may have gaps between its marks, so its centre is a mean and needn't be a level. Weight in a distant band can pull a mark far out, and the centre too.", "Densities of states are of both spins, and are converged to about 5%, except beside narrow peaks and in dips. Those at the Fermi level are averaged over about 0.1 eV, so beside a steep edge they take in its tail.", "The rest of the states lies in shells that aren't named, such as most elements' outer s, or in no orbital, as between the atoms. Most metals' empty p shells aren't projected on, so their neighbours' counts and shares take in part of that weight.", "The d shell of Sc is wide enough to take in part of the neighbours' states, so its weight in the filled states and at the Fermi level can be too high."], "caution": "The crystal's structure or ground state is in some doubt; see the notes after the results.", "values": {"filled_shells": {"Sc 3d": {"electrons_per_atom": 1.8, "centre_eV": -1.85, "lower_mark_eV": -3.4, "upper_mark_eV": -0.4}, "Zr 4d": {"electrons_per_atom": 2.9, "centre_eV": -2.3, "lower_mark_eV": -3.6, "upper_mark_eV": -0.6}, "Ru 4d": {"electrons_per_atom": 7.5, "centre_eV": -1.85, "lower_mark_eV": -3.3, "upper_mark_eV": -0.6}}, "states_at_the_fermi_level_per_eV_per_atom": 0.53, "mean_states_per_eV_per_atom_in_ranges_from_the_fermi_level": {"−1.5 to 0 eV": 1.35, "−0.3 to 0 eV": 0.7, "0 to 0.3 eV": 0.45, "0 to 1.5 eV": 0.28}, "shares_at_the_fermi_level_percent": {"Ru 4d": 36, "Sc 3d": 24, "Zr 4d": 14, "the rest": 26}, "states_at_the_fermi_level_per_eV_per_atom_of_its_element": {"Sc 3d": 0.38, "Zr 4d": 0.45, "Ru 4d": 0.38}}, "structure": {"cell": {"a": 4.543, "c": 5.564}, "sites": [["Sc", "2d", "1/3", "2/3", 0.3386], ["Zr", "1a", 0, 0, 0], ["Ru", "1b", 0, 0, 0.5], ["Ru", "2d", "1/3", "2/3", 0.837]], "relaxed_in": "r²SCAN", "starting_structure": "a guess, made by putting other elements into another crystal's structure, and relaxing or resizing it with learned potentials"}, "ground_state": {"method": "r²SCAN", "program": "our DFT code", "energy_above_hull_meV_per_atom": 0, "magnetic_order": "none"}, "notes_on_the_results": {"notes": ["Within 1.5 eV of the Fermi level the density of states, per eV and atom and averaged over about 0.1 eV, is highest (1.92) at −1.00 eV. Within 1.5 eV of the Fermi level it is lowest (0.16) at +1.10 eV.", "The remaining notes are on the crystal's structure and ground state.", "Learned potentials relaxed some other structures of this formula and put them higher, and DFT didn't calculate them, so one may still be lower."]}, "run_times": {"this_property": ["Our DFT code, r²SCAN single point with density of states (6 atoms, 567 k-points, 3,468-point k-mesh for the density of states): 14 s on 16 vCPUs (AMD EPYC)."]}}